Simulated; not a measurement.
{"formula": "LaPd4Al", "space_group": "Cmmm", "property": "plasma frequency and Fermi velocity", "method": {"name": "r²SCAN", "program": "The DFT code and BoltzTraP2 26.3.1", "known_error": "In our tests on 28 metals, its plasma frequencies missed the measured ones by 13% in the median and were mostly too high, most of all in the magnets Fe and FeSn, at 1.7 and 2.6 times the measured."}, "notes": ["BoltzTraP2 interpolated the bands from 2112 irreducible k-points. The sums over the Fermi surface are at 300 K, without spin–orbit coupling. The plasma frequency is Drude's, unscreened. All electrons are taken to have one mean free path λ, which isn't calculated. Correlations that make electrons heavier are left out."], "structure": {"cell": {"a": 5.646, "b": 8.724, "c": 4.428}, "sites": [["La", "2a", 0, 0, 0], ["Pd", "4f", 0.25, 0.25, 0.5], ["Pd", "4i", 0, 0.3408, 0], ["Al", "2c", 0.5, 0, 0.5]], "relaxed_in": "r²SCAN", "starting_structure": "a guess, made by putting other elements into another crystal's structure, and relaxing or resizing it with learned potentials"}, "values": {"plasma_frequency_eV": 3.81, "rms_fermi_velocity_1e5_m_per_s": 5.88, "resistivity_times_mean_free_path_1e-16_ohm_m2": 21.1, "lowest_plasma_frequency_eV": 3.2, "highest_plasma_frequency_eV": 4.4, "resistivity_times_mean_free_path_along_best_axis_1e-16_ohm_m2": 15.6, "resistivity_times_mean_free_path_along_worst_axis_1e-16_ohm_m2": 28.5}, "ground_state": {"method": "r²SCAN", "program": "dft", "energy_above_hull_meV_per_atom": 2, "magnetic_order": "none"}, "notes_on_the_results": {"notes": ["The plasma frequency is 4.40 eV along b, 3.74 along c and 3.20 along a, with a root mean square of 3.81. On their own k-mesh, these sums have 0.29 states per eV and atom at the Fermi level.", "The resistivity times λ is 15.6 × 10⁻¹⁶ Ω m² along b, 23.1 along c and 28.5 along a, with a harmonic mean of 21.1."]}, "run_times": {"this_property": ["r²SCAN single point with band energies (6 atoms, 420 k-points, bands at 120 k-points): 20 s on 4 vCPUs (AMD EPYC).", "r²SCAN single point with band energies, 7 runs (6 atoms, 420 k-points): from 8 s (bands at 320 k-points) to 17 s (bands at 1,056 k-points) on 16 vCPUs (AMD EPYC), summing to 81 s.", "BoltzTraP2, band interpolation and Boltzmann transport, 4 runs (6 atoms, 5 bands): from 5 s (120 irreducible k-points) to 26 s (2,112 irreducible k-points) on 4 vCPUs (AMD EPYC), summing to 42 s.", "Together these used 26 vCPU-minutes."]}}